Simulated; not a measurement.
{"what": "One Ar atom of 25 eV hits α-quartz SiO₂(0001) with 9.7 geminal silanols per nm², after adding 2.8 HF per nm², along the normal, as an ion from a plasma would", "aimed_at": "a point 0.1 Å from the highest Si atom", "series": "Other records change one of the energy, the projectile, the angle, the aim and the surface.", "method": "Born–Oppenheimer dynamics on r²SCAN forces from plane-wave PAW DFT in VASP, at a cutoff of 400 eV, with the PAW files Si_GW, O_GW_new, H_GW, F_GW_new and Ar_GW, the Γ point, Gaussian smearing of 0.08 eV and no dipole correction. Our script moved the atoms by velocity Verlet, with a varying time step. The slab was relaxed in r²SCAN, to forces of 0.03 eV/Å, and starts at rest, with no thermal or zero-point motion. The Ar arrives as a neutral atom with 25 eV far from the surface, and stands for an ion that has been neutralised on its way in. The atoms at the slab's back are on weak springs, with friction and a mass of at least 16 daltons, so that they take up the shock as a deep solid would. Atoms over 4.8 Å to the side of the first contact have a weaker friction, which takes up what would have spread sideways, unless the projectile has touched them or they're off their sites. Spin-polarised states are tried as atoms come loose. They're also tried every 70 steps while a bond is broken. If a trial's state is lower, and the atom or group that gains the moment is loose, that gets the difference back as motion, having been pulled back by too high a state. Otherwise the difference is lost. Whatever comes clear of the slab is taken out of the cell, and its energy is corrected for the rest of its way by calculating it and the slab apart. The run ends 60 fs after the last atom had 1 eV or was on its way out, or at a limit of time or steps. It goes on for up to 510 fs after the hardest collision while a halogen, or a projectile heavier than He, is driven in and most of the energy is potential, since it may then rebound. If a bond has changed, an atom other than H is over 2 Å from its place, or the slab has gained or lost an atom, it's then relaxed with its back held, which is a sudden quench.", "surface": "The slab was cut from the bulk crystal, with five planes of Si. Its lowest layers are held at the bulk's places, and their cut bonds are capped with OH. Its top was annealed with the learned potential PET-MAD-S 1.6, and r²SCAN+rVV10 then chose among several forms. The modified layer is the lowest of 6,396 structures that a search on learned potentials tried, of which r²SCAN+rVV10 in our DFT code relaxed and ranked the best. It needn't be the form that a plasma leaves. The cell is Si₃₅O₈₄F₄H₃₂, over 144 Å², and 11.8 Å thick. Here only 49 atoms count as its back, and the rest are free. Before the impact, as judged by distance, 4 of the cell's 4 F atoms are already bonded to the host (as 4 SiF), and these molecules or ions lie loose on it: 4 H₂O.", "known_errors": "This is one trajectory, and no yield or mean. The first collision changes smoothly with the aim and the energy, but what leaves and what damage stays can change wholly with a shift of a few tenths of an Å, as a real surface's vibrations would bring. The surface is undamaged, where one under a plasma is soon disordered. The electrons stay in their ground state, so an ion's neutralisation energy and any heating of the electrons are left out. Along the part of its path that lies no more than 1 Å outside the slab, Lindhard and Scharff's formula puts the projectile's loss to them at 1.6 eV (7% of its energy), which is only a rough guide for so slow an atom, and ignores the slab's gap, which should lessen it. The usual cells' sizes and frictions were tested with the learned potential NEP89 and a ZBL repulsion, on 780 impacts of Ar at 25 to 75 eV on 13 surfaces, against cells of about 800 to 1,500 atoms, which for the amorphous ones were wider but no deeper. The projectile's fate was the same in 97%, and the energy that it kept differed by a mean 0.4% of the impact's. Where either cell lost an atom off its top, both lost as many in about 70%. The counts of broken bonds differed by 28% of their mean. This sort of impact hasn't been checked against measurements.", "doubts": ["Some of these results are doubtful; see the notes after them."], "depths": "Depths count down from the host's top, which is the highest atom of its own elements in the slab at rest, outside any loose molecule, and are negative above that. Bonds are judged by distance.", "first_atoms_near_the_line_of_flight_in_r²SCAN": [{"atom": "H", "depth_Å": -1.64, "off_the_line_by_Å": 1.57, "bonded_to": "1 O", "its_shortest_bond_Å": 1.01, "Bader_charge_e": 0.71}, {"atom": "O", "depth_Å": -1.65, "off_the_line_by_Å": 1.78, "bonded_to": "2 H", "its_shortest_bond_Å": 0.97, "Bader_charge_e": -1.35}, {"atom": "H", "depth_Å": -0.45, "off_the_line_by_Å": 1.46, "bonded_to": "1 O", "its_shortest_bond_Å": 1.05, "Bader_charge_e": 0.71}, {"atom": "H", "depth_Å": -0.93, "off_the_line_by_Å": 1.99, "bonded_to": "1 O", "its_shortest_bond_Å": 0.98, "Bader_charge_e": 0.79}], "outcome_in_r²SCAN": "The Ar is reflected, and keeps 0.77 eV (3.1% of its energy). Knocked off the top: H₂O (loose before the impact) and H₂O (loose before the impact). Once relaxed, atoms of the slab that have moved by over 1 Å: 1 H (it began 0.4 Å above the host's top). The furthest move is 1.11 Å. Bonds between its remaining atoms that are broken: none. New ones: none.", "the_trajectory_in_r²SCAN": {"fs": 578, "steps": 395, "the_projectile's_greatest_depth_Å": -0.09, "its_closest_approaches_Å": {"H": 1.94, "O": 1.81, "Si": 1.77}, "what_came_clear": [{"what": "H₂O (loose before the impact)", "through": "the top", "clear_after_fs": 257, "from_depths_Å": [-1.6, -1.6, -1.4], "kinetic_energy_far_away_eV": 0.48, "degrees_from_the_normal": 35, "cost_of_the_rest_of_its_way_when_taken_out_eV": 0.0, "kinetic_energy_of_spinning_and_vibrating_then_eV": 0.06}, {"what": "Ar", "through": "the top", "clear_after_fs": 353, "kinetic_energy_far_away_eV": 0.77, "degrees_from_the_normal": 7, "turned_by_degrees": 173, "cost_of_the_rest_of_its_way_when_taken_out_eV": 0.02}, {"what": "H₂O (loose before the impact)", "through": "the top", "clear_after_fs": 518, "from_depths_Å": [-1.5, -1.0, -0.9], "kinetic_energy_far_away_eV": 0.11, "degrees_from_the_normal": 44, "cost_of_the_rest_of_its_way_when_taken_out_eV": 0.1, "kinetic_energy_of_spinning_and_vibrating_then_eV": 0.11}], "greatest_kinetic_energy_of_one_of_the_slab's_atoms_eV": {"Si": {"in_the_trajectory": 1.95, "from_a_head-on_collision_of_two_free_atoms": 24.24}, "O": {"in_the_trajectory": 7.7, "from_a_head-on_collision_of_two_free_atoms": 20.42}, "H": {"in_the_trajectory": 0.54, "from_a_head-on_collision_of_two_free_atoms": 2.4}, "F": {"in_the_trajectory": 0.4, "from_a_head-on_collision_of_two_free_atoms": 21.84}}, "where_the_energy_is_at_the_end_eV": {"the_motion_of_all_that_left": 1.52, "the_motion_of_all_that_stayed": 3.29, "potential_energy": 4.73, "taken_up_by_friction": 17.39, "lost_by_the_total's_error": -1.93}, "some_steps": {"columns": ["fs", "the projectile's depth, Å", "its kinetic energy, eV", "its nearest atom, Å", "the slab's kinetic energy, eV", "the potential energy, eV"], "rows": [[1.2, -4.47, 25.02, "H 3.23", 0.0, -0.02], [7.1, -3.82, 24.93, "H 2.69", 0.0, 0.07], [13.0, -3.17, 24.33, "H 2.22", 0.02, 0.64], [19.0, -2.53, 22.64, "H 1.95", 0.33, 2.04], [25.2, -1.91, 20.75, "H 2.04", 1.4, 2.85], [31.6, -1.3, 16.98, "O 1.95", 2.46, 5.57], [37.1, -0.87, 10.23, "O 1.81", 5.38, 9.47], [40.1, -0.68, 7.07, "O 1.89", 8.35, 9.65], [99.8, -0.09, 1.19, "O 2.54", 10.67, 13.31], [196.9, -1.25, 0.82, "H 2.60", 11.62, 9.9], [258.3, -2.44, 0.82, "H 2.74", 9.94, 8.92], [351.9, -4.28, 0.79, "H 3.36", 6.69, 7.69], [392.4, null, null, null, 5.11, 7.58], [554.4, null, null, null, 3.77, 4.57]]}}, "the_hardest_collision": {"about": "The step with the greatest force on the projectile, before anything had left. Its potential energy counts from the slab at rest and the projectile far away, and is a single point in each method on r²SCAN's structures.", "fs": 37.1, "depth_Å": -0.87, "nearest_atom": "O", "distance_Å": 1.81, "r²SCAN_force_eV_per_Å": 18.5, "the_projectile's_kinetic_energy_eV": 10.23, "potential_energy_eV": {"r²SCAN": 9.47, "r²SCAN+rVV10": 9.3, "PBEsol": 8.97, "RPBE": 10.13}, "the_methods'_spread": "1.16 eV, which is 5% of the impact's energy", "potential_energy_in_tests_eV": {"r²SCAN with a cutoff of 600 eV": 9.36}}, "afterwards": {"about": "The slab was relaxed in r²SCAN to forces of 0.06 eV/Å, which can leave a few tenths of an eV of strain. The lasting energy is that of this slab, and of each atom or group that was taken out, relaxed and at rest, over the untouched slab's and the free projectile's. The other methods' are single points on r²SCAN's structures.", "lasting_energy_eV (negative is downhill)": {"r²SCAN": 1.22, "r²SCAN+rVV10": 1.42, "PBEsol": 1.44, "RPBE": 0.64}, "methods_on_its_sign": "they agree", "starting_places_with_no_like_atom_within_1_Å": "2 O and 5 H", "the_furthest_moves_of_over_1_Å": ["H from 1.01 -1.06 0.45 to 1.73 -1.17 -0.38"]}, "starting_structure": {"about": "36 atoms at and beneath the first contact, relaxed in r²SCAN. All places are in Cartesian Å, with x and y from the aim, and z from the host's top. The line of flight crosses x = y = 0 at z = -1.18.", "cell": [[6.439, 11.153, 0.0], [-12.878, 0.0, 0.0], [0.0, 0.0, 25.8]], "r²SCAN_gap_on_these_k-points_eV": 5.76, "atoms": ["O 1.71 -0.48 1.65", "H 1.49 0.50 1.64", "O 0.95 2.08 1.45", "H 2.65 -0.53 1.39", "H -0.91 -4.26 1.04", "H 1.49 2.74 0.97", "H 0.13 1.99 0.93", "H 1.01 -1.06 0.45", "O 2.80 3.86 0.00", "F 3.84 -1.00 -0.04", "O -1.02 0.85 -0.19", "O 0.14 -3.86 -0.19", "H -1.99 0.66 -0.23", "H 0.21 -2.85 -0.32", "H -4.22 -0.61 -0.38", "O 0.50 -1.34 -0.42", "F -0.54 3.51 -0.61", "F 4.15 1.77 -0.61", "O -3.77 0.24 -0.63", "Si -0.09 -0.03 -1.18", "Si 3.61 3.14 -1.20", "Si -4.56 1.52 -1.21", "O -2.49 -2.41 -1.68", "O 1.17 0.86 -1.68", "O -3.40 2.53 -1.69", "O 2.24 -4.01 -1.85", "O 3.64 -1.93 -2.46", "O -0.96 -0.45 -2.48", "O 2.67 2.84 -2.48", "Si -2.04 -1.54 -2.97", "Si 1.63 1.70 -2.98", "O 1.27 -2.33 -3.66", "O -3.31 -0.82 -3.66", "O 0.35 2.40 -3.67", "O 2.36 0.78 -4.10", "O -1.33 -2.46 -4.11"]}, "notes_on_the_results": {"doubts": ["The total energy rose by up to 1.93 eV (8% of the impact's energy)."]}, "run_times": ["r²SCAN relaxation in VASP (155 atoms): 2,740 s on 32 vCPUs (Intel Xeon).", "single points of a free atom or molecule in VASP, in several spin states (r²SCAN), 4 runs (1 to 3 atoms): 32 to 67 s each on 16 vCPUs (AMD EPYC, Intel Xeon).", "a leg of a r²SCAN trajectory in VASP, 4 runs (156 atoms): 5,436 to 7,310 s each on 32 vCPUs (Intel Xeon).", "single points in VASP (r²SCAN, r²SCAN+rVV10, PBEsol, RPBE), 3 runs (149 to 156 atoms): 307 to 581 s each on 32 vCPUs (AMD EPYC, Intel Xeon).", "single points of a free atom or molecule in VASP, in several spin states (r²SCAN, r²SCAN+rVV10, PBEsol, RPBE), 3 runs (1 to 3 atoms): 54 to 131 s each on 16 vCPUs (AMD EPYC, Intel Xeon).", "r²SCAN relaxation in VASP, after an impact (149 atoms): 3,066 s on 32 vCPUs (AMD EPYC).", "r²SCAN relaxation in VASP, after an impact, 2 runs (3 atoms): 75 to 76 s each on 4 vCPUs (AMD EPYC).", "r²SCAN single point in VASP, with Bader's charges by critic2 (155 atoms): 202 s on 32 vCPUs (Intel Xeon).", "single point in VASP (r²SCAN), 2 runs (155 to 156 atoms): 246 to 470 s each on 32 vCPUs (AMD EPYC)."]}